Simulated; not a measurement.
{"formula": "LaTiF7", "space_group": "P2_1/c", "property": "band gap", "method": {"name": "HSE06, without phonons or spin–orbit coupling, but for the values that name the coupling", "program": "dft", "known_error": "We have no test on such crystals, and in our tests on other compounds of early transition metals HSE06 was usually wider than the measured gap, mostly an edge of absorption, by 0.4 to 1.0 eV."}, "notes": ["Coordinates of k are in the reciprocal axes of the conventional cell."], "values": {"band_gap_eV": 6.72, "gap_type": "direct", "valence_top_at": "Γ", "conduction_bottom_at": "Γ", "least_direct_gap_eV": 6.72, "band_gap_with_spin_orbit_eV": 6.71}, "structure": {"cell": {"a": 9.221, "b": 5.577, "c": 12.375, "beta": 118.7}, "sites": [["La", "4e", 0.1891, 0.2399, 0.2631], ["Ti", "4e", 0.2763, 0.7445, 0.0426], ["F", "4e", 0.039, 0.6167, 0.7259], ["F", "4e", 0.046, 0.7352, 0.9504], ["F", "4e", 0.2632, 0.5534, 0.163], ["F", "4e", 0.2692, 0.0152, 0.1287], ["F", "4e", 0.2875, 0.5616, 0.4241], ["F", "4e", 0.2851, 0.0332, 0.4598], ["F", "4e", 0.4932, 0.2359, 0.3655]], "relaxed_in": "r²SCAN", "starting_structure": "a guess, made by putting other elements into another crystal's structure, and relaxing or resizing it with learned potentials"}, "ground_state": {"method": "r²SCAN", "program": "dft", "energy_above_hull_meV_per_atom": 0, "band_gap_eV": 5.11, "magnetic_order": "none"}, "notes_on_the_results": {"notes": ["The conduction bands are as low at the zone-boundary point k = (0.5, 0, 0), to within 0.01 eV.", "The gap with spin–orbit coupling is HSE06's, less the 0.01 eV that the coupling takes from the gap in r²SCAN on this structure."]}, "run_times": {"this_property": ["HSE06 single point with band energies (36 atoms, 12 k-points, bands at 6 k-points): 39 s on 16 vCPUs (AMD EPYC).", "r²SCAN+SOC single point with band energies (36 atoms, 24 k-points, with a search for the band edges over many further k-points): 36 s on 16 vCPUs (AMD EPYC).", "Together these used 20 vCPU-minutes.", "Of these, the runs added for a study of the band edges with spin–orbit coupling (methods run: r²SCAN+SOC) used 9.6 vCPU-minutes.", "A calculation may also rest on runs that weren't added for it."]}}